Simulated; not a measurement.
{"material": "Fm-3m CeO₂(111) on P6₃/mmc InGaO₃(0001)", "family": "junctions of semiconductors and insulators", "design": {"substrate": "InGaO3", "film": "CeO2", "fit": 1}, "method": "One abrupt interface between two stoichiometric slabs in vacuum, at 0 K, with the film strained to the substrate. Indices are on the axes of each space group's standard setting. Each crystal was relaxed beforehand in r²SCAN+rVV10 in VASP. The learned potential PET-MAD ranked its faces and endings, and with D3 chose the arrangement, and but for magnetic metals and some other magnets set the film's thinning and inner displacements and each slab's far face, which DFT holds as they are. r²SCAN+rVV10 in our DFT code (PAW, 480 eV, dipole correction) relaxed up to 6 Å on each side of the interface, and the same atoms of each slab alone, for up to three pairs of endings. The values are those of the pair with the highest work of separation less the cost of its two cuts, which is the potential's less what the bare slabs gain in DFT. Band edges are those of the unstrained bulk crystals in HSE06, plus any spin–orbit shift from r²SCAN in VASP, lined up by the atoms' potentials in each slab's middle, and followed to the interface along any field there.", "check_against_measurements": {"summary": "The valence offsets were compared with published measurements on 103 pairs, whatever face was measured, and the conduction offsets on 40, many of them derived from measured gaps. They were 0.91 and 0.93 eV off (root mean square). Half of the valence offsets were within 0.38 eV, but 19 missed by over 1 eV, and the worst by 3.9 eV. Sorted afterwards, those with a face that is said to be made neutral by a partly filled plane, or with a warning of a field, did no better than predicting no change, and those with a gap of over 6 eV were about 1.2 eV off. The work and the dipole are unchecked. About a fifth of the library was added after this comparison: most of its magnets, ordered alloys and semimetals, every crystal of over 24 atoms, and those with Pr, Nd or a noble gas.", "properties": {"valence offset": {"bar": "missed, with a mean error in a change of 0.92 eV, against a bar of 0.35 and 1.76 for predicting no change", "least_change_taken_as_resolved": "0.95 eV"}, "conduction offset": {"bar": "missed, with a mean error in a change of 0.70 eV, against a bar of 0.35 and 1.42 for predicting no change", "least_change_taken_as_resolved": "0.95 eV"}}}, "warnings": ["Nothing tests how far the two crystals would react in time, or whether this interface could be grown. Other faces, endings or oxygen contents can give very different values."], "caution": "Some of these results are doubtful; see the notes after them.", "substrate": {"formula": "InGaO3", "space_group": "P6_3/mmc", "lattice_lengths_A": [3.322, 3.322, 12.027], "face": "(0001)", "cells_in_the_ending": 2, "outer_planes_before_relaxing": "GaO, O₂ at 2.0 Å", "on_the_relaxed_bare_face": "each element's outermost atom lies at a depth of 0.0 Å for O, 0.7 Å for Ga and 3.5 Å for In", "hse06_gap_eV": 3.3, "r2scan_rvv10_gap_without_spin_orbit_coupling_eV": 2.19, "spin_orbit_coupling_included": true, "bare_ionisation_energy_eV": 8.01, "bare_electron_affinity_eV": 4.71}, "film": {"formula": "CeO2", "space_group": "Fm-3m", "lattice_lengths_A": [5.422, 5.422, 5.422], "face": "(111)", "cells_in_the_ending": 1, "outer_planes_before_relaxing": "O, Ce at 0.8 Å, O at 1.6 Å", "on_the_relaxed_bare_face": "each element's outermost atom lies at a depth of 0.0 Å for O and 0.8 Å for Ce", "note": "The lattice lengths are the unstrained crystal's, and the bare levels the strained film's.", "hse06_gap_eV": 3.48, "r2scan_rvv10_gap_without_spin_orbit_coupling_eV": 2.23, "spin_orbit_coupling_included": true, "bare_ionisation_energy_eV": 7.25, "bare_electron_affinity_eV": 3.77}, "fit": "3 cells of CeO₂(111) on 4 of InGaO₃(0001), with [11-2] along [11-20], in 38.2 Å² and 114 atoms; the film is strained by +0.0% and +0.0% in the plane and +0.1% along its normal", "values": {"valence_offset_eV": 0.33, "conduction_offset_eV": 0.51, "work_of_separation_J_per_m2": 1.28, "shortest_distance_across_A": 1.87, "interface_dipole_eV": -0.43, "alignment": "staggered (type II), with the lower conduction edge in InGaO₃ and the higher valence edge in CeO₂"}, "standard_errors": {}, "definitions": {"valence_offset_eV": "The film's valence edge less the substrate's.", "conduction_offset_eV": "The film's conduction edge less the substrate's.", "work_of_separation_J_per_m2": "The energy to part the interface into two relaxed slabs, with the film still strained.", "shortest_distance_across_A": "The shortest distance between an atom of the substrate and one of the film.", "interface_dipole_eV": "How far joining raises the film's levels against the substrate's, from where a common vacuum level puts them."}, "search": ["the learned potential PET-MAD, with D3's dispersion, relaxed 32 placings, and has a work of separation of 1.34 J/m² for this one", "InGaO₃(0001) is made neutral by a partly filled outer plane, and ends, before relaxing and in 2 cells of its face, in GaO, O₂ at 2.0 Å", "CeO₂ ends, before relaxing and in one cell of its face, in O, Ce at 0.8 Å, O at 1.6 Å"], "other_endings": [], "bonding": "shortest distance across 1.87 Å (O–Ga, the film's atom first); contacts within 1.17 times their covalent radii and 0.7 Å of both atoms' shortest: O–Ga 5.2 per nm² at 1.87–2.00 Å, Ce–O 5.2 per nm² at 2.30–2.33 Å", "structure": {"cell_A": [[-6.643, 0.0, 0.0], [3.322, -5.753, 0.0], [0.0, 0.0, 50.4]], "symbols": "Ga O O O In In O O Ga O Ga O O O In In O O Ga O Ga O O O In In O O O Ga Ga O O O In In O O Ga O Ga O O O In In O O Ga O Ga O O O In In O O O Ga O Ce O O Ce O O Ce O O Ce O O Ce O O Ce O O Ce O O Ce O O Ce O O Ce O O Ce O O Ce O O Ce O O Ce O O Ce O O Ce O O Ce O O Ce O", "substrate_atoms": 60, "positions_from_the_learned_potential_A": [[-1.29, -4.58, 7.2], [-2.06, -3.11, 6.5], [-0.04, -1.94, 9.07], [-1.62, -4.77, 8.98], [1.62, -2.9, 10.02], [-1.63, -2.86, 10.18], [-1.67, -0.96, 11.19], [-3.31, -3.83, 11.11], [-1.66, -0.96, 13.1], [1.66, -2.88, 13.1], [-3.32, -3.84, 13.1], [-1.66, -2.88, 13.1], [-1.66, -0.96, 15.06], [-3.32, -3.84, 15.06], [1.66, -2.88, 16.11], [-1.66, -2.88, 16.11], [-0.0, -1.92, 17.16], [-1.66, -4.79, 17.16], [-0.0, -1.92, 19.12], [1.66, -2.88, 19.12], [-1.66, -4.79, 19.12], [-1.66, -2.88, 19.12], [-0.0, -1.98, 21.08], [-1.61, -4.74, 21.15], [1.66, -2.88, 22.04], [-1.73, -2.87, 22.19], [-1.64, -1.01, 23.08], [-3.41, -3.9, 23.19], [-4.54, -2.45, 25.34], [1.96, -4.23, 24.71], [-2.95, -1.71, 7.2], [-3.72, -0.23, 6.5], [1.62, -4.82, 9.07], [-3.28, -1.89, 8.98], [-0.04, -0.02, 10.02], [0.03, -5.73, 10.18], [-0.01, -3.84, 11.19], [-4.97, -0.95, 11.11], [-0.0, -3.84, 13.1], [0.0, 0.0, 13.1], [-4.98, -0.96, 13.1], [-3.32, 0.0, 13.1], [-0.0, -3.84, 15.06], [-4.98, -0.96, 15.06], [0.0, 0.0, 16.11], [-3.32, 0.0, 16.11], [1.66, -4.79, 17.16], [-3.32, -1.92, 17.16], [1.66, -4.79, 19.12], [0.0, 0.0, 19.12], [-3.32, -1.92, 19.12], [-3.32, 0.0, 19.12], [1.65, -4.78, 21.02], [-3.36, -1.91, 21.07], [-0.05, -0.01, 22.04], [0.06, -5.75, 22.17], [0.45, -4.03, 23.49], [-5.02, -0.86, 23.15], [-0.36, -0.02, 25.28], [-5.39, -0.85, 24.94], [-0.67, -0.4, 43.9], [-5.1, -0.4, 43.14], [-2.88, -4.23, 42.35], [-5.1, -0.39, 40.83], [-2.89, -4.23, 40.03], [-0.67, -0.39, 39.26], [-2.88, -4.23, 37.7], [-0.67, -0.39, 36.91], [-5.1, -0.39, 36.13], [-0.67, -0.39, 34.56], [-5.1, -0.39, 33.78], [-2.88, -4.23, 32.99], [-5.09, -0.38, 31.43], [-2.9, -4.23, 30.65], [-0.67, -0.42, 29.91], [-2.99, -4.28, 28.27], [-0.77, -0.41, 27.5], [-4.8, -0.23, 26.6], [-3.99, -2.31, 43.9], [-1.77, -2.31, 43.14], [-2.88, -0.39, 42.35], [-1.78, -2.31, 40.83], [-2.89, -0.39, 40.03], [-3.99, -2.31, 39.26], [-2.88, -0.39, 37.7], [-3.99, -2.31, 36.91], [-1.78, -2.31, 36.13], [-3.99, -2.31, 34.56], [-1.78, -2.31, 33.78], [-2.88, -0.39, 32.99], [-1.78, -2.32, 31.46], [-2.88, -0.4, 30.67], [-3.97, -2.33, 29.91], [-2.88, -0.41, 28.41], [-3.92, -2.3, 27.51], [-1.78, -2.32, 26.84], [-0.67, -4.23, 43.9], [1.55, -4.23, 43.14], [0.44, -2.31, 42.35], [1.55, -4.23, 40.83], [0.44, -2.31, 40.03], [-0.67, -4.23, 39.26], [0.44, -2.31, 37.7], [-0.67, -4.23, 36.91], [1.55, -4.23, 36.13], [-0.67, -4.23, 34.56], [1.55, -4.23, 33.78], [0.44, -2.31, 32.99], [1.53, -4.23, 31.44], [0.45, -2.29, 30.65], [-0.69, -4.17, 29.84], [0.53, -2.24, 28.26], [-0.67, -4.17, 27.56], [1.28, -4.43, 26.6]], "relaxed_positions_A": [[-1.29, -4.58, 7.2], [-2.06, -3.11, 6.5], [-0.04, -1.94, 9.07], [-1.62, -4.77, 8.98], [1.62, -2.9, 10.02], [-1.63, -2.86, 10.18], [-1.67, -0.96, 11.19], [-3.31, -3.83, 11.11], [-1.66, -0.96, 13.1], [1.66, -2.88, 13.1], [-3.32, -3.84, 13.1], [-1.66, -2.88, 13.1], [-1.66, -0.96, 15.06], [-3.32, -3.84, 15.06], [1.66, -2.88, 16.11], [-1.66, -2.88, 16.11], [0.0, -1.92, 17.16], [-1.66, -4.79, 17.16], [0.0, -1.92, 19.12], [1.66, -2.88, 19.12], [-1.66, -4.79, 19.12], [-1.66, -2.88, 19.12], [-0.0, -1.98, 21.07], [-1.61, -4.74, 21.13], [1.66, -2.87, 22.05], [-1.73, -2.87, 22.2], [-1.65, -1.01, 23.08], [-3.41, -3.9, 23.19], [-4.53, -2.44, 25.31], [1.95, -4.23, 24.73], [-2.95, -1.71, 7.2], [-3.72, -0.23, 6.5], [1.62, -4.82, 9.07], [-3.28, -1.89, 8.98], [-0.04, -0.02, 10.02], [0.03, -5.73, 10.18], [-0.01, -3.84, 11.19], [-4.97, -0.95, 11.11], [0.0, -3.84, 13.1], [0.0, 0.0, 13.1], [-4.98, -0.96, 13.1], [-3.32, 0.0, 13.1], [0.0, -3.84, 15.06], [-4.98, -0.96, 15.06], [0.0, 0.0, 16.11], [-3.32, 0.0, 16.11], [1.66, -4.79, 17.16], [-3.32, -1.92, 17.16], [1.66, -4.79, 19.12], [0.0, 0.0, 19.12], [-3.32, -1.92, 19.12], [-3.32, 0.0, 19.12], [1.64, -4.78, 21.02], [-3.35, -1.91, 21.06], [-0.05, -0.01, 22.05], [0.05, -5.75, 22.17], [0.44, -4.03, 23.48], [-5.02, -0.86, 23.15], [-0.36, -0.01, 25.25], [-5.39, -0.85, 24.95], [-0.67, -0.4, 43.93], [-5.1, -0.4, 43.17], [-2.88, -4.23, 42.37], [-5.1, -0.4, 40.85], [-2.89, -4.23, 40.06], [-0.67, -0.39, 39.28], [-2.88, -4.23, 37.72], [-0.67, -0.39, 36.94], [-5.1, -0.39, 36.16], [-0.67, -0.39, 34.59], [-5.1, -0.39, 33.8], [-2.88, -4.23, 33.02], [-5.09, -0.39, 31.45], [-2.9, -4.23, 30.67], [-0.67, -0.42, 29.91], [-2.98, -4.28, 28.28], [-0.75, -0.41, 27.52], [-4.83, -0.25, 26.62], [-3.99, -2.31, 43.93], [-1.77, -2.32, 43.17], [-2.88, -0.39, 42.37], [-1.78, -2.31, 40.85], [-2.89, -0.39, 40.06], [-3.99, -2.31, 39.28], [-2.88, -0.39, 37.72], [-3.99, -2.31, 36.94], [-1.78, -2.31, 36.16], [-3.99, -2.31, 34.59], [-1.78, -2.31, 33.8], [-2.88, -0.39, 33.02], [-1.77, -2.32, 31.47], [-2.88, -0.41, 30.69], [-3.97, -2.34, 29.91], [-2.88, -0.41, 28.41], [-3.93, -2.3, 27.52], [-1.77, -2.33, 26.86], [-0.67, -4.23, 43.93], [1.55, -4.23, 43.17], [0.44, -2.31, 42.37], [1.55, -4.23, 40.85], [0.44, -2.31, 40.06], [-0.67, -4.23, 39.28], [0.44, -2.31, 37.72], [-0.67, -4.23, 36.94], [1.54, -4.23, 36.16], [-0.67, -4.23, 34.59], [1.54, -4.23, 33.8], [0.44, -2.31, 33.02], [1.53, -4.23, 31.45], [0.45, -2.3, 30.67], [-0.69, -4.18, 29.86], [0.53, -2.25, 28.27], [-0.67, -4.18, 27.59], [1.3, -4.43, 26.6]], "largest_force_eV_per_A": 0.075}, "notes_on_the_results": {"warnings": ["InGaO₃'s bare levels, and so the dipole, are those of its partly filled plane, and may be far from a real surface's. So may the line-up, where the crystals hardly bond.", "The joined cell has rearranged, moving an atom of Ga in InGaO₃ by 1.5 Å, and another search could end elsewhere."]}, "run_times": ["structure search with the learned potential PET-MAD and D3 (114 atoms): 349 s on 16 vCPUs (AMD EPYC).", "r²SCAN+rVV10 potentials and edges of a bulk crystal in our DFT code (10 atoms): 6 s on 16 vCPUs (AMD EPYC).", "HSE06 band edges of a bulk crystal in our DFT code (10 atoms): 8 s on 16 vCPUs (AMD EPYC).", "r²SCAN+rVV10 potentials and edges of a bulk crystal in our DFT code (3 atoms): 14 s on 16 vCPUs (AMD EPYC).", "HSE06 band edges of a bulk crystal in our DFT code (3 atoms): 74 s on 16 vCPUs (AMD EPYC).", "r²SCAN+rVV10 relaxation of a slab in our DFT code, 3 runs (54 to 114 atoms): 286 to 5,942 s each on 16 vCPUs (AMD EPYC, Intel Xeon).", "r²SCAN+rVV10 single point of a slab in our DFT code, 2 runs (54 to 114 atoms): 153 to 1,148 s each on 16 vCPUs (AMD EPYC).", "r²SCAN+rVV10 relaxation of a slab in our DFT code (60 atoms): 61 s on 16 vCPUs (AMD EPYC).", "r²SCAN+rVV10 single point of a slab in our DFT code (60 atoms): 28 s on 16 vCPUs (AMD EPYC)."]}